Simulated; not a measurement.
{"property": "local vibrational modes of a defect", "host": "α-Al₂O₃", "formula": "Al2O3", "defect": "Hf on a site of Al paired with an interstitial O", "symbol": "Hf_Al–O_i", "charge": "+2", "space_group_of_the_host": "R-3c", "series": ["Local modes of an interstitial O paired with another defect, in α-Al₂O₃", "Local modes of Hf_Al–O_i in α-Al₂O₃, by charge", "Local modes of Hf_Al–O_i(+2) across hosts"], "method": "Every value is calculated by DFT, and not measured, in the plane-wave PAW program VASP 6.6.1, and is in the meta-GGA r²SCAN unless it's under another method's name. The cell has 80 sites, on the lattice of r²SCAN in our DFT code, with one mean-value k-point, a cutoff of 500 eV and the PAW files Al, Hf_sv_GW and O_GW_new. Its charge has a uniform background, and its forces no correction for that. Each run began with a rough one in PBEsol, from neutral atoms, whose mismatch in charge can set off a BRMIX warning there. The form and spin that it starts from were the lowest at this charge in HSE06, in a search of many sites, shapes and spins in our DFT code, on an earlier build, in which this charge is stable for some Fermi levels. That leaves out states whose carrier spreads into the host's bands. Such a search misses a lower form in about 4% of cases. r²SCAN relaxed that start, and moved the light atom (O#1) by ±0.02 Å along three axes. The other force constants began as the perfect supercell's in r²SCAN, with guessed springs for new bonds. Those that a local mode needs were then calculated, by further moves along it, until at least 95% of it lay along calculated moves. That analysis is by our own code. To compare methods, the screened hybrid HSE06 and the GGAs PBEsol and RPBE were each set to relax the defect in that cell, and to move it there along the highest of those modes, up to three (only the highest of a degenerate set), allowing for a small change in their shape. All keep that one lattice. Each method's own would change its values. There is no dispersion term, spin–orbit coupling, temperature or zero-point expansion of the lattice.", "lab_check": "For modes of heavier atoms, r²SCAN passed a check against 45 measured lines in semiconductors, with none in an oxide. It found no mode for one. Its harmonic values of the rest were 2.0% off on average and 9% at worst, and its changes between defects in one host were 8% off, with the right sign in 269 of the 270 that were over 3%. HSE06 was about 2% off, and PBEsol and RPBE 3 to 4% too low. Over both H and heavier atoms, 45 isotope shifts were 4.6% off. Most of the measured lines were read in abstracts, reviews and tables, and no mode in a gap of the host's bands was among them.", "known_error": "In 95 defects in oxides, nitrides and other crystals with wide gaps, a cell of about twice this size changed local modes by 0.5% on average and 2.6% at most, but for one that relaxed otherwise. A 2×2×2 k-mesh changed those of about 120 defects by 0.2% on average and 3% at most. Harder PAW files at 950 eV changed 115 defects' modes by 0.5% on average and 7% at most. Moving every atom changed three defects' by at most 0.2%. A mode near a band's edge can count as local in one cell and not in another, and one can be missed if it's weakly localised, above all in a gap, or if it lies mostly on a displaced neighbour. Under 1,000 cm⁻¹ HSE06's values, which come from its forces, are now and then rough. ", "definitions": "A local mode here lies outside the perfect crystal's phonon bands (over 1% above their top, or in a gap and 2.5% clear of them), and has at least 30% of its kinetic energy on the light atoms and their neighbours. The defect's other atoms may have modes of their own, which are given apart, and only where they were calculated and lie over 2% above the bands. The point group is that of the atoms within about 3 Å of the defect, to 0.05 Å. Modes that it makes degenerate are given as one, at their mean, since the cell's shape and its k-points can split them, and can lower the point group too. Wavenumbers are harmonic unless they're called anharmonic, and are for each element's commonest isotope. Whether a mode shows in infrared absorption or Raman scattering isn't calculated. A light atom's force constants and own wavenumbers are with every other atom held, along its three principal axes, and aren't lines of a spectrum. Its quartiles are those of the wavenumbers among which its kinetic energy along that axis is shared once all atoms move. Inside the host's bands these are rough, since they rest mostly on the perfect crystal's force constants, and are no sharp lines. A small v is a vacancy.", "notes": ["In the search this charge was not stable in r²SCAN, so it may not occur in equilibrium."], "structure_in_r²SCAN": {"shape": "One O lies between the sites, with 1 O at 1.38 Å, 1 Al at 1.77 Å and 1 Hf at 2.39 Å. One Hf lies on a 6-fold site of Al, with 7 O at 1.98 to 2.39 Å. Those two atoms are 2.39 Å apart. Of the host's other atoms, these have drawn apart: O–Al from 1.86 to 2.49 Å.", "point_group": "C1", "atoms_Å": {"O#1": "0.000 0.000 0.000", "O#2": "0.691 1.133 0.380", "Al#3": "-0.417 -0.777 1.532", "Hf#4": "-0.284 -0.470 -2.329", "O#5": "-2.046 -0.479 0.546"}, "largest_force_left_eV/Å": 0.007}, "electrons_in_r²SCAN": {"net_spin_μB": 1, "moments_in_the_atoms'_spheres_μB": {"O#1": 0.42, "O#2": 0.1, "O#5": 0.23}, "least_gap_within_one_spin_at_the_k_point_eV": 0.96, "energies_of_other_net_spins_above_it_unrelaxed_eV": {"3 μB": 5.33}}, "top_of_the_host's_phonon_bands_in_r²SCAN": "877 cm⁻¹, from the force constants of a perfect cell of 190 sites. Those lack the long-range field of the longest longitudinal optical waves, which may lie higher, or in a gap. Without that field a gap among the optical bands can also close, and a mode in it then isn't listed.", "local_modes": [{"r²SCAN_wavenumber_cm⁻¹": 1041, "degeneracy": 1, "lies": "19% above the host's phonon bands", "motion": "It mainly stretches O#2–O#1.", "shares_of_its_kinetic_energy": {"O#1": 0.47, "O#2": 0.46}, "moves_for_a_longest_of_1": {"O#1": "-0.48 -0.87 -0.06", "O#2": "0.48 0.83 0.23", "Al#3": "-0.02 -0.02 -0.12", "O#5": "0.08 0.03 0.01"}, "changes_of_bonds_with_those_moves": {"O#1–O#2": 1.96, "O#1–Al#3": -0.53, "O#1–Hf#4": -0.29}, "direction_of_O#1's_move": "87° from the c axis", "isotopes_in_r²SCAN": [{"change": "¹⁸O in place of ¹⁶O at O#1", "wavenumber_cm⁻¹": 1013, "shift_cm⁻¹": -27.3}, {"change": "¹⁸O in place of ¹⁶O at O#2", "wavenumber_cm⁻¹": 1014, "shift_cm⁻¹": -26.5}], "by_method_cm⁻¹": {"r²SCAN": 1041, "HSE06": 1159, "PBEsol": 1019, "RPBE": 1006}, "methods'_range_as_%_of_their_mean": 14.5}], "light_atoms_in_r²SCAN": [{"atom": "O#1", "neighbours_Å": {"O#2": 1.38, "Al#3": 1.768, "Hf#4": 2.393}, "principal_axes": [{"axis": "-0.45 -0.87 0.21", "force_constant_eV/Å²": 35.5, "own_wavenumber_cm⁻¹": 777, "quartiles_cm⁻¹": [310, 790, 1040]}, {"axis": "0.17 0.15 0.98", "force_constant_eV/Å²": 21.2, "own_wavenumber_cm⁻¹": 600, "quartiles_cm⁻¹": [260, 530, 790]}, {"axis": "0.88 -0.48 -0.08", "force_constant_eV/Å²": 10.3, "own_wavenumber_cm⁻¹": 418, "quartiles_cm⁻¹": [320, 350, 470]}]}], "bonds_by_method_Å": {"O#1–O#2": {"r²SCAN": 1.38, "HSE06": 1.336, "PBEsol": 1.386, "RPBE": 1.396}}, "host_crystal": {"primitive_cell_Å": ["-4.7596 0.0000 0.0000", "2.3798 -4.1219 0.0000", "-2.3798 1.3740 4.3321"], "supercell_matrices": {"80 sites": [[-2, -2, 0], [-2, 0, 0], [0, 0, -2]]}}, "run_times": ["r²SCAN relaxation, force constants and local modes, in VASP, in the small cell (81 atoms): 1,785 s on 16 vCPUs (Intel Xeon).", "HSE06 relaxation and displacements, in VASP, in the small cell (81 atoms): 2,428 s on 32 vCPUs (AMD EPYC).", "PBEsol relaxation and displacements, in VASP, in the small cell (81 atoms): 711 s on 16 vCPUs (Intel Xeon).", "RPBE relaxation and displacements, in VASP, in the small cell (81 atoms): 475 s on 16 vCPUs (Intel Xeon).", "r²SCAN single point at another spin, in VASP, in the small cell (81 atoms): 157 s on 16 vCPUs (AMD EPYC)."]}